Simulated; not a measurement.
{"formula": "Mn2Bi3", "space_group": "R-3c", "property": "magnetic ground state among collinear orders", "method": {"name": "r²SCAN", "program": "dft", "known_error": "On metals of V to Ni other than oxides and halides in our tests, it told rightly whether a magnet has a net moment or is an antiferromagnet in 82 of 96, made strong magnets' net moments 14% too large on average, and gave moments to 13 of 22 that have no magnetic order. Its competing phases and elements may have used any of our builds. Put on one zero, their energies agreed within 0.13 meV per atom in nine of ten, but about one magnetic run in fifty ended in another state."}, "notes": ["The moments are spins alone, and a site's is that within a sphere whose radius is about 0.4 of its atom's shortest bond.", "The values with spin–orbit coupling rest on a further run, with no atom moved and the spins started along c. All the others leave it out.", "Moments that are too large can reverse the polarisation's sign, as they do in iron.", "In our tests r²SCAN made most magnetic metals' net moments too large, a few by over half. A weak moment can be several times too large, and even a large one may not be real.", "r²SCAN's large moments on Mn made several metals' volumes over 5% too large in our tests."], "caution": "Some of these results are doubtful; see the notes after them.", "values": {"magnetic_order": "ferromagnetic", "kind_of_order_is_decided_in_this_method": true, "net_moment_μB_per_formula_unit": 7.09, "magnetisation_T": 0.62, "site_moments_μB": {"Mn": 3.89, "Bi": -0.15}, "spin_polarisation_at_fermi_level_percent": -24, "with_spin_orbit": {"sizes_of_spin_moments_μB": {"Mn": 3.93, "Bi": 0.15}, "net_spin_moment_μB_per_formula_unit": 7.15}, "without_it_on_the_same_k_points": {"sizes_of_spin_moments_μB": {"Mn": 3.88, "Bi": 0.16}, "net_spin_moment_μB_per_formula_unit": 6.98}, "list_of_orders": [{"order": "parallel spins", "energy_meV_per_magnetic_atom": 0}, {"order": "spins opposed in all of the Mn–Mn pairs at 2.87 Å, half at 4.17 Å and none at 5.14 Å", "energy_meV_per_magnetic_atom": 41}, {"order": "spins opposed in none of the Mn–Mn pairs at 2.87 Å, 1/3 at 4.17 Å and 1/3 at 5.14 Å", "energy_meV_per_magnetic_atom": 50}, {"order": "spins opposed in all of the Mn–Mn pairs at 2.87 Å, 2/3 at 4.17 Å and 1/3 at 5.14 Å", "energy_meV_per_magnetic_atom": 88}]}, "structure": {"cell": {"a": 7.22, "c": 17.643}, "sites": [["Mn", "12c", 0, 0, 0.1686], ["Bi", "18e", 0.3474, 0, 0.25]], "relaxed_in": "r²SCAN", "starting_structure": "a guess, made by putting other elements into a known structure and scaling its cell"}, "ground_state": {"method": "r²SCAN", "program": "dft", "energy_above_hull_meV_per_atom": 111}, "notes_on_the_results": {"notes": ["By their coarse meshes of k-points, the list's energies can be several meV off.", "The polarisation is averaged over about 0.1 eV, and is negative since it favours the minority spin.", "This is the lowest state found from 11 collinear starts. The list's distances and energies, per Mn, are from rougher runs with fewer k-points, on the structure relaxed from parallel spins. With the two compared states relaxed and with the full k-points, the best other state of short period (spins opposed in none of the pairs at 2.87 Å, 1/3 at 4.17 Å and 2/3 at 5.14 Å) lies 43 meV per Mn higher. An order that turns over less often, as with two layers up and two down, or unevenly, as with one spin in four, lies closer to parallel spins, at +18.9 meV per Mn with the full k-points, but isn't counted as the best other state. The list leaves out further states, from +91 up.", "The best other state, which lay at +91 meV per Mn in the rougher runs, has relaxed into a structure that differs from the ground state's by a strain of up to 4.1% and shifts of up to 0.31 Å. A start with parallel spins that is relaxed from there reaches no clearly lower form."]}}